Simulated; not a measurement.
{"material": "Ibam V₆Si₅(010) on Fm-3m NaCl(100)", "family": "metals on semiconductors and insulators", "design": {"substrate": "NaCl", "film": "V6Si5", "fit": 1}, "method": "One abrupt interface between two stoichiometric slabs in vacuum, at 0 K, with the film strained to the substrate. Indices are on the axes of each space group's standard setting. Each crystal was relaxed beforehand in r²SCAN+rVV10 in VASP. The learned potential PET-MAD ranked its faces and endings, and with D3 chose the arrangement, and but for magnetic metals and some other magnets set the film's thinning and inner displacements and each slab's far face, which DFT holds as they are. r²SCAN+rVV10 in our DFT code (PAW, 480 eV, dipole correction) relaxed up to 6 Å on each side of the interface, and the same atoms of each slab alone, for up to three pairs of endings. The values are those of the pair with the highest work of separation less the cost of its two cuts, which is the potential's less what the bare slabs gain in DFT. Band edges are those of the unstrained bulk crystals in HSE06, plus any spin–orbit shift from r²SCAN in VASP, lined up by the atoms' potentials in each slab's middle, and followed to the interface along any field there.", "check_against_measurements": {"summary": "The barriers were compared with published measurements on 249 pairs, whatever face was measured and with a pair's two barriers related by its measured gap, and were 0.45 eV off for electrons and 0.53 for holes (root mean square), with the largest misses on wide gaps. Their differences between two substrates under one metal beat predicting none, though for electrons only narrowly without the gaps of over 5 eV, but those between two metals on one substrate didn't: they were 0.44 eV off against 0.38, though 70% of those measured at 0.2 eV or more had the right sign. The works were compared with those of 62 pairs, mostly from liquid drops on ceramics or glass and then raised by 28% (the median by which the solid metals' calculated surface energies exceed their liquids' measured surface tensions), and were 0.76 J/m² too high on average, most of all on nitrides, SiC and diamond, and their differences were worse than predicting none (1.04 against 0.54 J/m²). The dipole is unchecked. Where two metals' barriers were calculated to differ by 0.65 eV or more, the measured difference was typically a third of that, so a ranking of metals is the calculation's, and may not hold in real contacts. The 25 electron barriers that were calculated at 0.6 eV or less, with 1.5 eV or more for holes, were 0.5 eV too low on average. About a fifth of the library was added after this comparison: most of its magnets, ordered alloys and semimetals, every crystal of over 24 atoms, and those with Pr, Nd or a noble gas. Eleven electron barriers with those metals, seven of them Cr's, were then 0.77 eV off, or 0.43 without Cr on BN, which was 2.2 eV too low. Three more were stopped unfinished.", "properties": {"electron barrier": {"bar": "missed, with an error in a change of substrate of 0.63 eV, against a bar of 0.40 and 1.31 for predicting no change", "least_change_taken_as_resolved": "0.65 eV"}, "hole barrier": {"bar": "missed, with an error in a change of substrate of 0.80 eV, against a bar of 0.40 and 1.71 for predicting no change", "least_change_taken_as_resolved": "0.8 eV"}}, "failed": {"a barrier's change between two metals on one substrate": "an error of 0.44 eV, against a bar of 0.40 and 0.38 for predicting no change", "work of separation": "an error in a change of 1.04 J/m², against a bar of 0.45 and 0.54 for predicting no change"}}, "known_limit": "Against measurements of liquid metals on crystals with a gap, this method's works of separation did worse than predicting no change. They are those of ideal, clean faces, and can be many times the measured ones, above all on diamond, SiC and nitrides. Our DFT code often warns that a k-mesh, which is shifted off Γ, lacks the crystal's symmetry. For 107 bulk crystals with that warning, the HSE06 gaps were within 0.1 eV of VASP's. Its effect on the slabs is untested.", "warnings": ["Nothing tests how far the two crystals would react in time, or whether this interface could be grown. Other faces, endings or oxygen contents can give very different values."], "substrate": {"formula": "NaCl", "space_group": "Fm-3m", "lattice_lengths_A": [5.551, 5.551, 5.551], "face": "(100)", "cells_in_the_ending": 1, "outer_planes_before_relaxing": "NaCl, NaCl at 2.8 Å", "on_the_relaxed_bare_face": "each element's outermost atom lies at a depth of 0.0 Å for Cl and 0.1 Å for Na", "hse06_gap_eV": 6.69, "r2scan_rvv10_gap_without_spin_orbit_coupling_eV": 6.02, "spin_orbit_coupling_included": false, "bare_ionisation_energy_eV": 7.53, "bare_electron_affinity_eV": 0.85}, "film": {"formula": "V6Si5", "space_group": "Ibam", "lattice_lengths_A": [7.438, 15.801, 4.793], "face": "(010)", "cells_in_the_ending": 1, "outer_planes_before_relaxing": "V₂Si₂, V₂ at 1.3 Å, V₂ at 2.0 Å, Si₂ at 2.4 Å", "on_the_relaxed_bare_face": "each element's outermost atom lies at a depth of 0.0 Å for Si and 0.3 Å for V", "note": "The lattice lengths are the unstrained crystal's, and the bare levels the strained film's.", "bare_work_function_eV": 4.27}, "fit": "3 cells of V₆Si₅(010) on 7 of NaCl(100), with [101] along [01-3], in 107.9 Å² and 230 atoms; the film is strained by +3.6% and −2.7% in the plane and −0.3% along its normal", "values": {"electron_barrier_eV": 2.11, "hole_barrier_eV": 4.57, "work_of_separation_J_per_m2": 0.54, "shortest_distance_across_A": 2.54, "interface_dipole_eV": 1.31}, "standard_errors": {}, "definitions": {"electron_barrier_eV": "The substrate's conduction edge less the Fermi level.", "hole_barrier_eV": "The Fermi level less the substrate's valence edge.", "work_of_separation_J_per_m2": "The energy to part the interface into two relaxed slabs, with the film still strained.", "shortest_distance_across_A": "The shortest distance between an atom of the substrate and one of the film.", "interface_dipole_eV": "How far joining raises the film's levels against the substrate's, from where a common vacuum level puts them."}, "search": ["the learned potential PET-MAD, with D3's dispersion, relaxed 30 placings of 3 pairs of endings, and has a work of separation of 0.82 J/m² for this one", "NaCl ends, before relaxing and in one cell of its face, in NaCl, NaCl at 2.8 Å", "V₆Si₅ ends, before relaxing and in one cell of its face, in V₂Si₂, V₂ at 1.3 Å, V₂ at 2.0 Å, Si₂ at 2.4 Å"], "other_endings": ["in the same DFT with V₆Si₅ ending in Si, V₂Si₂ at 1.0 Å, V₂ at 2.3 Å, V₂ at 3.0 Å (the cut goes through a plane of Si₂, and leaves it partly filled, with Si), which ranks 0.18 J/m² behind: electron barrier 2.81 eV, hole barrier 3.87 eV, dipole +1.16 eV and work of separation 0.34 J/m², with a bare work function of 4.81 eV for V₆Si₅ and V–Cl nearest across (its joined cell's furthest atom, of Si, moved 0.58 Å)", "in the same DFT with V₆Si₅ ending in Si₂, V₂Si₂ at 1.0 Å, V₂ at 2.3 Å, V₂ at 3.0 Å, which ranks 0.29 J/m² behind: electron barrier 3.68 eV, hole barrier 3.00 eV, dipole +0.32 eV and work of separation 0.24 J/m², with a bare work function of 4.85 eV for V₆Si₅ and Si–Cl nearest across (its joined cell's furthest atom, of Si, moved 0.46 Å)"], "bonding": "shortest distance across 2.54 Å (V–Cl, the film's atom first); contacts within 1.17 times their covalent radii and 0.7 Å of both atoms' shortest: V–Cl 4.6 per nm² at 2.54–2.73 Å, Si–Na 4.6 per nm² at 2.87–3.04 Å, V–Na 4.6 per nm² at 3.30–3.59 Å", "structure": {"cell_A": [[3.925, 7.851, 0.0], [-11.776, 3.925, 0.0], [0.0, 0.0, 48.0]], "symbols": "Na Cl Na Cl Na Cl Na Cl Na Cl Na Cl Na Cl Na Cl Na Cl Na Cl Na Cl Na Cl Na Cl Na Cl Na Cl Na Cl Na Cl Na Cl Na Cl Na Cl Na Cl Na Cl Na Cl Na Cl Na Cl Na Cl Na Cl Na Cl Na Cl Na Cl Na Cl Na Cl Na Cl Na Cl Na Cl Na Cl Na Cl Na Cl Na Cl Na Cl Na Cl Na Cl Na Cl Na Cl Na Cl Na Cl Na Cl Na Cl Na Cl Si Si Si Si V V V V V V Si Si Si Si V V V V V V Si Si Si Si Si Si V V V V V V Si Si Si Si V V V V V V Si Si Si Si Si Si V V V V V V Si Si Si Si V V V V V V Si Si Si Si Si Si V V V V V V Si Si Si Si V V V V V V Si Si Si Si Si Si V V V V V V Si Si Si Si V V V V V V Si Si Si Si Si Si V V V V V V Si Si Si Si V V V V V V Si Si", "substrate_atoms": 98, "positions_from_the_learned_potential_A": [[-3.92, 7.85, 7.14], [-5.89, 5.89, 7.03], [-5.88, 5.89, 9.85], [-7.85, 7.85, 9.88], [-7.85, 3.93, 12.65], [-5.89, 5.89, 12.65], [-5.89, 5.89, 15.42], [-3.93, 3.93, 15.42], [-7.85, 3.93, 18.2], [-5.89, 5.89, 18.2], [-5.92, 5.91, 20.89], [-7.81, 3.94, 21.06], [-8.09, 3.94, 23.86], [-5.98, 5.76, 24.06], [-7.85, 3.92, 7.14], [-5.89, 9.81, 7.03], [-5.88, 9.82, 9.85], [-11.77, 3.92, 9.88], [-7.85, 7.85, 12.65], [-5.89, 9.81, 12.65], [-5.89, 9.81, 15.42], [-3.93, 7.85, 15.42], [-7.85, 7.85, 18.2], [-5.89, 9.81, 18.2], [-5.9, 9.81, 20.77], [-7.91, 7.8, 21.06], [-7.69, 7.77, 23.9], [-5.91, 9.76, 23.29], [0.0, 7.85, 7.14], [-1.96, 5.89, 7.03], [-1.95, 5.89, 9.85], [-3.92, 7.85, 9.88], [-3.93, 3.93, 12.65], [-1.96, 5.89, 12.65], [-1.96, 5.89, 15.42], [-0.0, 3.93, 15.42], [-3.93, 3.93, 18.2], [-1.96, 5.89, 18.2], [-1.9, 5.9, 20.96], [-3.97, 3.96, 21.08], [-4.21, 3.8, 23.77], [-1.55, 5.98, 24.01], [-3.92, 3.92, 7.14], [-1.96, 9.81, 7.03], [-5.88, 1.97, 9.85], [-7.85, 3.92, 9.88], [-3.93, 7.85, 12.65], [-1.96, 9.81, 12.65], [-5.89, 1.96, 15.42], [-0.0, 7.85, 15.42], [-3.93, 7.85, 18.2], [-1.96, 9.81, 18.2], [-1.97, 9.78, 20.92], [-3.88, 7.78, 21.01], [-4.05, 7.85, 23.71], [-2.36, 9.9, 24.34], [-7.85, 7.85, 7.14], [-9.81, 5.89, 7.03], [-9.8, 5.89, 9.85], [0.0, 3.92, 9.88], [0.0, 0.0, 12.65], [-9.81, 5.89, 12.65], [-9.81, 5.89, 15.42], [-7.85, 3.93, 15.42], [0.0, 0.0, 18.2], [-9.81, 5.89, 18.2], [-9.81, 5.86, 20.92], [-0.05, 0.06, 21.0], [-7.7, 11.71, 23.7], [-9.88, 5.94, 23.98], [-11.77, 3.92, 7.14], [1.97, 5.89, 7.03], [1.97, 5.89, 9.85], [0.0, 7.85, 9.88], [0.0, 3.93, 12.65], [1.96, 5.89, 12.65], [1.96, 5.89, 15.42], [-7.85, 7.85, 15.42], [0.0, 3.93, 18.2], [1.96, 5.89, 18.2], [1.98, 5.92, 20.92], [0.02, 3.93, 21.04], [0.16, 4.0, 23.71], [2.4, 5.78, 24.37], [0.0, 3.92, 7.14], [-1.96, 1.96, 7.03], [-1.95, 1.97, 9.85], [-3.92, 3.92, 9.88], [0.0, 7.85, 12.65], [-1.96, 1.96, 12.65], [-1.96, 1.96, 15.42], [-0.0, 0.0, 15.42], [0.0, 7.85, 18.2], [-1.96, 1.96, 18.2], [-2.02, 1.98, 20.96], [0.01, 7.86, 21.18], [0.2, 7.88, 24.55], [-2.21, 2.11, 23.9], [-5.21, 1.99, 40.92], [-6.51, 3.96, 40.97], [-4.69, 6.62, 40.46], [-4.41, 9.15, 40.47], [-2.32, 7.74, 40.26], [-6.78, 8.03, 40.26], [-6.67, 2.48, 38.91], [-6.36, 5.45, 38.9], [-4.55, 7.88, 38.32], [-5.86, 9.85, 38.43], [-7.13, 7.73, 37.9], [-1.97, 8.04, 37.91], [-5.19, 6.11, 36.76], [-3.91, 9.66, 36.76], [-7.82, 5.92, 36.41], [-9.13, 7.89, 36.4], [-3.15, 7.35, 35.66], [-5.95, 8.42, 35.66], [-3.53, 9.85, 34.43], [-8.18, 9.84, 34.43], [-7.89, 7.25, 34.41], [-1.21, 8.52, 34.41], [-5.86, 9.85, 33.44], [-4.55, 7.89, 33.38], [-6.44, 2.63, 32.4], [2.58, 5.29, 32.4], [-6.87, 7.88, 32.39], [-2.23, 7.89, 32.39], [-4.64, 6.45, 31.2], [-4.47, 9.32, 31.22], [-6.51, 3.96, 30.41], [-5.2, 1.98, 30.4], [-2.6, 7.68, 30.09], [-6.52, 8.08, 30.09], [-3.31, 10.0, 28.96], [-8.38, 9.69, 28.96], [-5.85, 9.84, 28.54], [-4.58, 7.88, 28.54], [-7.57, 7.45, 27.93], [-1.58, 8.36, 27.94], [-8.08, 9.86, 26.62], [-3.44, 9.8, 26.59], [-3.37, 7.28, 26.49], [-5.81, 8.56, 26.43], [-7.82, 5.92, 40.92], [-9.13, 7.89, 40.97], [-7.31, 10.54, 40.46], [-10.95, 5.23, 40.47], [-8.86, 3.82, 40.26], [2.38, 8.03, 40.26], [-9.29, 6.4, 38.91], [-8.97, 9.37, 38.9], [-11.09, 3.96, 38.32], [-0.62, 2.0, 38.43], [2.03, 7.73, 37.9], [-8.51, 4.12, 37.91], [-7.81, 10.04, 36.76], [-10.45, 5.73, 36.76], [1.34, 5.92, 36.41], [0.03, 7.89, 36.4], [-9.7, 3.43, 35.66], [-0.71, 0.57, 35.66], [-10.08, 5.93, 34.43], [-2.95, 1.99, 34.43], [1.27, 7.25, 34.41], [-7.75, 4.59, 34.41], [-0.62, 2.0, 33.44], [-11.09, 3.96, 33.38], [-9.06, 6.56, 32.4], [-3.97, 1.37, 32.4], [2.29, 7.88, 32.39], [-8.77, 3.97, 32.39], [-7.24, 10.38, 31.21], [-10.99, 5.4, 31.16], [-9.15, 7.87, 30.39], [-7.83, 5.93, 30.4], [-9.12, 3.78, 30.06], [2.67, 8.09, 30.07], [-9.74, 6.13, 28.76], [-3.28, 1.79, 28.73], [-0.61, 1.99, 28.46], [-11.07, 3.97, 28.43], [1.48, 7.3, 28.0], [-7.87, 4.44, 27.95], [-2.37, 2.4, 26.48], [-10.49, 5.56, 26.49], [-9.55, 3.24, 26.44], [-0.84, 0.46, 26.48], [1.34, 5.92, 40.92], [0.03, 7.89, 40.97], [-2.08, 2.69, 40.46], [-1.79, 5.23, 40.47], [0.3, 3.82, 40.26], [-4.16, 4.1, 40.26], [-0.13, 6.4, 38.91], [-3.74, 1.52, 38.9], [-1.93, 3.96, 38.32], [-3.24, 5.92, 38.43], [-4.51, 3.8, 37.9], [0.65, 4.12, 37.91], [-2.58, 2.18, 36.76], [-1.29, 5.73, 36.76], [-5.2, 2.0, 36.41], [-6.51, 3.96, 36.4], [-0.54, 3.43, 35.66], [-3.33, 4.5, 35.66], [-0.92, 5.93, 34.43], [-5.56, 5.92, 34.43], [-5.28, 3.33, 34.41], [1.41, 4.59, 34.41], [-3.24, 5.93, 33.44], [-1.93, 3.96, 33.38], [0.1, 6.56, 32.4], [-6.58, 5.29, 32.4], [-4.26, 3.96, 32.39], [0.39, 3.97, 32.39], [-2.02, 2.52, 31.18], [-1.85, 5.39, 31.18], [0.05, 7.89, 30.38], [1.33, 5.93, 30.4], [0.02, 3.78, 30.05], [-3.9, 4.12, 30.06], [-0.67, 6.11, 28.85], [-5.84, 5.75, 28.91], [-3.28, 5.92, 28.54], [-1.94, 3.96, 28.41], [-5.2, 3.43, 27.97], [1.33, 4.59, 27.99], [-5.59, 6.0, 26.53], [-1.35, 5.69, 26.54], [-0.24, 3.55, 26.5], [-3.58, 4.55, 26.48]], "relaxed_positions_A": [[-3.92, 7.85, 7.14], [-5.89, 5.89, 7.03], [-5.88, 5.89, 9.85], [-7.85, 7.85, 9.88], [-7.85, 3.93, 12.65], [-5.89, 5.89, 12.65], [-5.89, 5.89, 15.42], [-3.93, 3.93, 15.42], [-7.85, 3.93, 18.2], [-5.89, 5.89, 18.2], [-5.94, 5.91, 20.99], [-7.84, 3.92, 21.02], [-8.11, 3.92, 23.84], [-6.02, 5.8, 24.06], [-7.85, 3.92, 7.14], [-5.89, 9.81, 7.03], [-5.88, 9.82, 9.85], [-11.77, 3.92, 9.88], [-7.85, 7.85, 12.65], [-5.89, 9.81, 12.65], [-5.89, 9.81, 15.42], [-3.93, 7.85, 15.42], [-7.85, 7.85, 18.2], [-5.89, 9.81, 18.2], [-5.94, 9.8, 20.81], [-7.9, 7.79, 20.98], [-7.86, 7.81, 24.02], [-5.99, 9.73, 23.33], [0.0, 7.85, 7.14], [-1.96, 5.89, 7.03], [-1.95, 5.89, 9.85], [-3.92, 7.85, 9.88], [-3.93, 3.93, 12.65], [-1.96, 5.89, 12.65], [-1.96, 5.89, 15.42], [0.0, 3.93, 15.42], [-3.93, 3.93, 18.2], [-1.96, 5.89, 18.2], [-1.9, 5.91, 21.04], [-3.98, 3.97, 21.05], [-4.14, 3.88, 23.78], [-1.66, 6.02, 23.87], [-3.92, 3.92, 7.14], [-1.96, 9.81, 7.03], [-5.88, 1.97, 9.85], [-7.85, 3.92, 9.88], [-3.93, 7.85, 12.65], [-1.96, 9.81, 12.65], [-5.89, 1.96, 15.42], [0.0, 7.85, 15.42], [-3.93, 7.85, 18.2], [-1.96, 9.81, 18.2], [-1.98, 9.78, 21.02], [-3.91, 7.8, 20.97], [-4.02, 7.85, 23.68], [-2.33, 9.92, 24.31], [-7.85, 7.85, 7.14], [-9.81, 5.89, 7.03], [-9.8, 5.89, 9.85], [0.0, 3.92, 9.88], [0.0, 0.0, 12.65], [-9.81, 5.89, 12.65], [-9.81, 5.89, 15.42], [-7.85, 3.93, 15.42], [0.0, 0.0, 18.2], [-9.81, 5.89, 18.2], [-9.83, 5.88, 20.99], [-0.04, 0.06, 20.93], [-7.85, 11.72, 23.64], [-9.93, 5.9, 23.92], [-11.77, 3.92, 7.14], [1.97, 5.89, 7.03], [1.97, 5.89, 9.85], [0.0, 7.85, 9.88], [0.0, 3.93, 12.65], [1.96, 5.89, 12.65], [1.96, 5.89, 15.42], [-7.85, 7.85, 15.42], [0.0, 3.93, 18.2], [1.96, 5.89, 18.2], [1.95, 5.91, 21.05], [-0.02, 3.9, 20.98], [0.02, 3.97, 23.7], [2.1, 5.83, 23.8], [0.0, 3.92, 7.14], [-1.96, 1.96, 7.03], [-1.95, 1.97, 9.85], [-3.92, 3.92, 9.88], [0.0, 7.85, 12.65], [-1.96, 1.96, 12.65], [-1.96, 1.96, 15.42], [0.0, 0.0, 15.42], [0.0, 7.85, 18.2], [-1.96, 1.96, 18.2], [-2.04, 1.97, 21.01], [-0.02, 7.88, 20.97], [0.28, 7.74, 24.72], [-2.24, 2.05, 23.82], [-5.19, 2.0, 40.98], [-6.49, 3.96, 41.02], [-4.67, 6.62, 40.52], [-4.39, 9.16, 40.52], [-2.3, 7.74, 40.32], [-6.76, 8.03, 40.31], [-6.65, 2.48, 38.96], [-6.34, 5.45, 38.96], [-4.53, 7.89, 38.38], [-5.84, 9.85, 38.49], [-7.11, 7.73, 37.96], [-1.95, 8.05, 37.96], [-5.17, 6.11, 36.82], [-3.89, 9.66, 36.82], [-7.8, 5.93, 36.47], [-9.11, 7.89, 36.45], [-3.13, 7.36, 35.72], [-5.93, 8.43, 35.72], [-3.51, 9.86, 34.48], [-8.16, 9.85, 34.48], [-7.87, 7.26, 34.47], [-1.19, 8.52, 34.47], [-5.84, 9.85, 33.49], [-4.53, 7.89, 33.44], [-6.42, 2.63, 32.46], [2.6, 5.3, 32.46], [-6.85, 7.89, 32.45], [-2.21, 7.9, 32.45], [-4.63, 6.44, 31.22], [-4.44, 9.34, 31.27], [-6.48, 3.97, 30.47], [-5.17, 2.0, 30.44], [-2.58, 7.68, 30.15], [-6.49, 8.08, 30.15], [-3.3, 10.01, 29.03], [-8.35, 9.7, 29.04], [-5.82, 9.84, 28.62], [-4.54, 7.88, 28.63], [-7.46, 7.51, 27.93], [-1.61, 8.42, 27.98], [-7.88, 9.94, 26.75], [-3.35, 9.85, 26.64], [-3.39, 7.33, 26.52], [-5.62, 8.58, 26.46], [-7.8, 5.92, 40.98], [-9.11, 7.89, 41.02], [-7.29, 10.55, 40.52], [-10.93, 5.23, 40.52], [-8.84, 3.82, 40.32], [2.4, 8.03, 40.31], [-9.27, 6.41, 38.96], [-8.95, 9.37, 38.96], [-11.07, 3.96, 38.38], [-0.6, 2.0, 38.49], [2.05, 7.73, 37.96], [-8.49, 4.12, 37.96], [-7.79, 10.04, 36.82], [-10.43, 5.74, 36.82], [1.36, 5.93, 36.47], [0.05, 7.89, 36.45], [-9.68, 3.43, 35.72], [-0.69, 0.57, 35.72], [-10.06, 5.93, 34.48], [-2.93, 2.0, 34.48], [1.29, 7.26, 34.47], [-7.73, 4.6, 34.47], [-0.6, 2.0, 33.49], [-11.07, 3.96, 33.44], [-9.04, 6.56, 32.46], [-3.95, 1.37, 32.46], [2.31, 7.89, 32.45], [-8.75, 3.97, 32.45], [-7.22, 10.38, 31.27], [-10.97, 5.4, 31.19], [-9.13, 7.87, 30.45], [-7.82, 5.92, 30.44], [-9.11, 3.79, 30.11], [2.7, 8.09, 30.12], [-9.69, 6.17, 28.74], [-3.27, 1.77, 28.74], [-0.6, 2.0, 28.52], [-11.04, 3.97, 28.46], [1.53, 7.26, 28.06], [-7.83, 4.43, 28.0], [-2.28, 2.44, 26.51], [-10.49, 5.45, 26.48], [-9.47, 3.22, 26.47], [-0.87, 0.43, 26.49], [1.35, 5.92, 40.98], [0.05, 7.89, 41.02], [-2.06, 2.7, 40.52], [-1.77, 5.23, 40.52], [0.32, 3.82, 40.32], [-4.15, 4.1, 40.31], [-0.11, 6.41, 38.96], [-3.72, 1.52, 38.96], [-1.91, 3.96, 38.38], [-3.22, 5.93, 38.49], [-4.49, 3.8, 37.96], [0.67, 4.12, 37.96], [-2.56, 2.19, 36.82], [-1.27, 5.74, 36.82], [-5.18, 2.0, 36.47], [-6.49, 3.96, 36.45], [-0.52, 3.43, 35.72], [-3.31, 4.5, 35.72], [-0.9, 5.93, 34.48], [-5.54, 5.92, 34.48], [-5.26, 3.33, 34.47], [1.43, 4.6, 34.47], [-3.22, 5.93, 33.49], [-1.91, 3.96, 33.44], [0.12, 6.56, 32.46], [-6.56, 5.3, 32.46], [-4.24, 3.96, 32.45], [0.41, 3.97, 32.45], [-2.0, 2.54, 31.21], [-1.82, 5.39, 31.21], [0.05, 7.9, 30.43], [1.35, 5.94, 30.44], [0.04, 3.78, 30.09], [-3.87, 4.14, 30.1], [-0.65, 6.12, 28.85], [-5.82, 5.77, 28.97], [-3.23, 5.93, 28.57], [-1.92, 3.95, 28.48], [-5.22, 3.44, 28.03], [1.4, 4.66, 28.04], [-5.6, 6.01, 26.59], [-1.49, 5.65, 26.57], [-0.16, 3.59, 26.55], [-3.61, 4.5, 26.54]], "largest_force_eV_per_A": 0.073}, "run_times": ["structure search with the learned potential PET-MAD and D3 (230 atoms): 345 s on 16 vCPUs (AMD EPYC).", "r²SCAN+rVV10 potentials and edges of a bulk crystal in our DFT code (2 atoms): 4 s on 16 vCPUs (AMD EPYC).", "HSE06 band edges of a bulk crystal in our DFT code (2 atoms): 5 s on 16 vCPUs (Intel Xeon).", "r²SCAN+rVV10 relaxation of a slab in our DFT code, 7 runs (98 to 230 atoms): 92 to 1,112 s each on 16 vCPUs (AMD EPYC, Intel Xeon).", "r²SCAN+rVV10 single point of a slab in our DFT code, 3 runs (230 atoms): 316 to 372 s each on 60 vCPUs (AMD EPYC, Intel Xeon).", "r²SCAN+rVV10 single point of a slab in our DFT code, 4 runs (98 to 132 atoms): 71 to 230 s each on 16 vCPUs (AMD EPYC, Intel Xeon)."]}